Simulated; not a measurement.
{"film": "amorphous In–Zn oxide (In:Zn = 2:1)", "defect": "an oxygen vacancy", "series": "Oxygen vacancies in amorphous In–Zn oxide (In:Zn = 2:1), from site to site", "method": "Plane-wave PAW DFT in our DFT code, at the one k-point (¼, ¼, ¼) and at the film's own fixed lattice. r²SCAN found the structures, with the middle of a smooth cutoff at 330 eV in the searches and then at 540 eV. HSE06, DD-PBE0 and HISS are single points at those structures, at 510 eV. DD-PBE0 has 1/ε∞ = 0.246 of exact exchange, by the film's calculated ε∞, and HISS is a double range-separated hybrid. An even number of electrons was relaxed without spin, and then tested for a lower magnetic state in r²SCAN, but in the hybrids only at saddles with a narrow gap. \"HSE06, relaxed\" is no single point, but has each structure converged again in HSE06. At each charge DFT relaxed starting structures about the site, and for a full shell that stayed there a learned potential proposed more. The lowest form at the site was taken, which needn't be the lowest in the cell. Where hops were searched, it then settled, step by step, into any lower minimum that it reaches with its electrons kept, either over less than 0.2 eV or, if that minimum is no hop away, by a way no higher than its lowest hop. Values are for the settled form unless they say otherwise. A vacancy lies at that O site of the perfect film which is left over when all O are matched to those by the least movement, so it can move while trapped electrons stay on some of the same metals. An ionised one often settles at another site, and its main level then includes that move. Annealing, which wasn't done, would let an ionised one find lower sites and the glass close up further about it, and so raise its levels. A hop moves an O or H by over 1.5 Å to another site, or changes what an H is bonded to. It keeps any trapped electrons at every minimum and saddle on its way, and in r²SCAN has a barrier back of at least 0.15 eV. Its barrier is r²SCAN's highest saddle over the start, with no zero-point energy or correction for images. Where it has several, those within 0.1 eV of that one were tested too, and some lower ones, as where its prefactor is large. Its rate adds the waiting time over any of them that lengthens the wait by a quarter or more in some method. An untested one may still be the slowest. A rate is along that one way, and counts no time in any minimum but the start. A hop's end may fall further. A single hop may be undone, so these aren't the activation energies of diffusion. Climbing-image nudged elastic bands (NEBs) ran towards the likeliest neighbouring minima. A saddle was sought at each hump, and any that converged was relaxed down both sides, until saddles, or NEBs with no hump, joined the two ends, or a few rounds had run. The lowest hops found are given, with each sort of end in turn. Rates are from harmonic transition-state theory with quantum modes and no thermal expansion, times Skodje and Truhlar's tunnelling factor for a parabolic barrier. A prefactor is one saddle's rate divided by exp(−barrier/kT), so it includes the zero-point energy, which the barrier leaves out. Every method's rate has r²SCAN's prefactor, in which any other mode within 15 cm⁻¹ of zero counts as 15. The modes are the whole cell's, at the lower cutoff. Structures and charges are r²SCAN's. In, Ga and Zn count as bonded to O within 2.65, 2.35 and 2.5 Å, and to H within 2.45, 2.2 and 2.25. A bond to O is broken or made if it passes that by 0.15 Å on both sides. Coordinates are in Å from the O, the vacant site, the H or the middle of two H.", "film's_making": "The film is modelled by 8 cubic, periodic and stoichiometric cells of 168 atoms, with no surface and no hydrogen of their own. A learned potential cooled each from a melt, at 30 K/ps from 1,900 to 700 K, at no pressure. Most compositions were cooled more slowly, but those like this one then tend to crystallise. r²SCAN relaxed the cells to zero pressure, though a cube keeps a shear stress of about 1 GPa, and aged them: it put a vacancy (neutral, and +2) or a proton at each O, or a hydride beside each metal atom, relaxed, undid that and relaxed again, and kept any form that was over 0.04 eV lower with no O–O or metal–metal bond. A wider search can still find lower ones. A sputtered or ALD film isn't made so, and its structure may differ.", "known_errors": "At 34 sites r²SCAN's search was repeated with twice the effort and another seed. Of their 50 lowest barriers, 37 stayed within 0.05 eV. The rest moved by a median of 24%, and three several-fold, mostly as the defect began in another form. At the full cutoff and with opposite finite differences, 12 hops' r²SCAN prefactors moved by 0.08 of a decade (root mean square; 20%), but the harmonic approximation itself wasn't tested. Converged again in cells eight times as large, in r²SCAN at the lower cutoff, 61 barriers moved by 0.10 eV (root mean square; 12% of their mean), and most where the defect rearranges the film widely. Nine more had saddles whose filled level lay over r²SCAN's conduction edge or within 0.3 eV of it, and at least four of those ionised. Even with their electrons kept at the defect, the nine fell by 25% on average (17% in HSE06 at those structures), and two by over 75%. At the same structures, 31 r²SCAN barriers differed in VASP by 0.05 eV (root mean square; 6%). Against the RPA at the same structures, 36 barriers of defects with H were on average 12% lower in r²SCAN, and 7 to 8% in HSE06 and DD-PBE0, while HISS's scattered by 12%. For 24 of bare vacancies, the root mean square difference was 5% in HSE06 and DD-PBE0, 10% in r²SCAN and 14% in HISS. ", "lab_check": "We found no measured barrier or rate that is known to be this defect's, so these values are unchecked. Models of films' anneals and transistors' drift that were built on like calculations have missed their tests against measurements.", "cell": {"atoms": "In48 Zn24 O96", "side_Å": 13.02, "film's_density_g/cm³": 6.48}, "site": "cell 4, site 144 (In3Zn), an O that was chosen at random, apart from its cell's others", "charges": [{"charge": "+2", "start": {"vacant_O_site_in_the_perfect_film,_which_isn't_the_chosen_one": {"its_metals_(and_how_many_O_each_has)": "Zn at 1.95 Å (5 O), Zn at 1.97 Å (4 O), Zn at 2.03 Å (4 O), In at 2.18 Å (5 O)", "Bader_charge_e": -1.27, "electron's_potential_energy_over_the_mean_at_O_eV": -0.22}}, "search": "24 relaxations at neighbouring places, 85 NEBs and 97 saddles, after pooling with another search in this cell", "hops": [{"hop": "the vacancy moves", "saddles_on_the_way": 1, "at_the_highest": "a rearrangement on the way", "film's_change": {"furthest_move": "O by 2.23 Å", "move_over_0.5_Å": "5 O, 2 Zn and 1 In", "bonds_broken": "6 In–O and 3 Zn–O", "bonds_made": "5 In–O and 2 Zn–O"}, "saddle": {"its_unstable_mode_moves_most": "O", "moving_O's_metals": "Zn at 1.91 Å (4 O), In at 1.98 Å (5 O), In at 2.05 Å (6 O)", "atoms_within_3.5_Å_of_the_moving_O_xyz": "O 0.00 0.00 0.00; Zn -0.05 -0.33 -1.88; In -0.45 1.32 1.41; In 0.26 -1.94 0.63; O 1.20 -1.74 -1.42; Zn 2.31 0.33 1.12; O 1.20 -0.59 2.39; O -2.51 0.18 1.49; O -2.00 -0.79 -2.08; O 1.60 2.07 1.47; O -0.40 1.33 -2.77; In -3.18 -0.80 -0.27", "imaginary_wavenumber_cm⁻¹": 94}, "end": {"metals_about_the_emptied_site": "InZn3"}, "end_over_the_start_eV": {"r²SCAN": -0.25, "HSE06": -0.51, "DD-PBE0": -0.5, "HISS": -0.86, "HSE06, relaxed": -0.45}, "barrier_eV": {"r²SCAN": 0.75, "HSE06": 0.61, "DD-PBE0": 0.62, "HISS": 0.45, "HSE06, relaxed": 0.66}, "barrier's_range_across_methods": {"eV": 0.3, "percent_of_their_mean": 48}, "repeats": [{"method": "r²SCAN in VASP 6.6.1, with its usual PAW potentials (In_d, Ga_d, Zn, O and H), at 600 eV and at the same k-point and structures. Where a filled level lies within 0.5 eV of the conduction edge, the lower of a singlet and a triplet is taken. A charged cell's PBEsol start warns of BRMIX, as it begins from neutral atoms.", "barrier_eV": 0.84}], "zero-point_change_eV": 0.07, "rates": {"100 °C": {"prefactor_THz": 0.11, "log10_of_the_rate_per_second": {"r²SCAN": 0.9, "HSE06": 2.7, "DD-PBE0": 2.6, "HISS": 5.0, "HSE06, relaxed": 2.1}, "range_in_decades": 4.0}, "250 °C": {"prefactor_THz": 0.15, "log10_of_the_rate_per_second": {"r²SCAN": 4.0, "HSE06": 5.3, "DD-PBE0": 5.2, "HISS": 6.9, "HSE06, relaxed": 4.8}, "range_in_decades": 2.9}, "400 °C": {"prefactor_THz": 0.18, "log10_of_the_rate_per_second": {"r²SCAN": 5.7, "HSE06": 6.6, "DD-PBE0": 6.6, "HISS": 7.9, "HSE06, relaxed": 6.3}, "range_in_decades": 2.2}}}, {"hop": "the vacancy moves", "saddles_on_the_way": 2, "at_the_highest": "a rearrangement on the way", "film's_change": {"furthest_move": "O by 2.13 Å", "move_over_0.5_Å": "4 O and 1 Zn", "bonds_broken": "5 In–O and 2 Zn–O", "bonds_made": "5 In–O and 2 Zn–O"}, "saddle": {"its_unstable_mode_moves_most": "O", "moving_O's_metals": "In at 2.08 Å (5 O), In at 2.13 Å (5 O), In at 2.35 Å (6 O), Zn at 2.46 Å (5 O)", "atoms_within_3.5_Å_of_the_moving_O_xyz": "O 0.00 0.00 0.00; In -0.45 -1.93 0.63; In -0.40 1.50 -1.46; In 2.07 0.92 0.62; Zn 0.99 -1.10 -1.97; In -1.26 1.61 1.80; O 1.46 2.21 -0.88; O 2.69 -0.63 -0.77; O -0.63 -1.12 2.57; O 0.80 1.63 2.25; O -1.48 2.68 -0.06; O -0.87 -1.82 -2.33; O 0.39 0.47 -3.16; O -2.64 -1.79 0.65; O 1.53 -2.93 0.60; O 2.64 -0.57 2.22", "imaginary_wavenumber_cm⁻¹": 94}, "end": {"metals_about_the_emptied_site": "In3"}, "end_over_the_start_eV": {"r²SCAN": 0.13, "HSE06": 0.05, "DD-PBE0": 0.05, "HISS": -0.09, "HSE06, relaxed": 0.1}, "barrier_eV": {"r²SCAN": 0.75, "HSE06": 0.79, "DD-PBE0": 0.79, "HISS": 0.87, "HSE06, relaxed": 0.83}, "barrier's_range_across_methods": {"eV": 0.11, "percent_of_their_mean": 14}, "zero-point_change_eV": 0.0, "rates": {"100 °C": {"prefactor_THz": 1.4, "log10_of_the_rate_per_second": {"r²SCAN": 2.0, "HSE06": 1.5, "DD-PBE0": 1.5, "HISS": 0.5, "HSE06, relaxed": 0.9}, "range_in_decades": 1.5}, "250 °C": {"prefactor_THz": 1.4, "log10_of_the_rate_per_second": {"r²SCAN": 4.9, "HSE06": 4.6, "DD-PBE0": 4.5, "HISS": 3.8, "HSE06, relaxed": 4.1}, "range_in_decades": 1.1}, "400 °C": {"prefactor_THz": 1.4, "log10_of_the_rate_per_second": {"r²SCAN": 6.5, "HSE06": 6.3, "DD-PBE0": 6.2, "HISS": 5.7, "HSE06, relaxed": 5.9}, "range_in_decades": 0.9}}}, {"hop": "the vacancy moves", "saddles_on_the_way": 6, "at_the_highest": "a rearrangement on the way", "film's_change": {"furthest_move": "O by 1.56 Å", "move_over_0.5_Å": "12 O, 3 Zn and 2 In", "bonds_broken": "6 In–O and 6 Zn–O", "bonds_made": "6 In–O and 6 Zn–O"}, "saddle": {"its_unstable_mode_moves_most": "O", "moving_O's_metals": "Zn at 1.84 Å (4 O), Zn at 1.91 Å (4 O), In at 2.04 Å (5 O)", "atoms_within_3.5_Å_of_the_moving_O_xyz": "O 0.00 0.00 0.00; Zn -1.62 0.56 0.67; Zn 1.17 1.25 -0.84; In 0.36 -1.99 0.26; O 1.92 -1.41 1.75; O 1.94 -2.00 -1.13; Zn 1.90 0.39 2.30; O 0.42 3.00 -0.34; O -2.66 -1.30 0.80; O 3.02 0.83 -0.16; O -2.60 1.93 -0.30; Zn -1.50 0.14 -2.92; O 1.86 0.68 -2.65; O -2.12 0.80 2.56; O -0.47 -1.46 -3.06; Zn 1.50 -1.29 -2.86", "imaginary_wavenumber_cm⁻¹": 79}, "end": {"metals_about_the_emptied_site": "InZn3"}, "end_over_the_start_eV": {"r²SCAN": 0.54, "HSE06": 0.45, "DD-PBE0": 0.46, "HISS": 0.44, "HSE06, relaxed": 0.49}, "barrier_eV": {"r²SCAN": 0.94, "HSE06": 0.76, "DD-PBE0": 0.77, "HISS": 0.6, "HSE06, relaxed": 0.82}, "barrier's_range_across_methods": {"eV": 0.34, "percent_of_their_mean": 43}, "zero-point_change_eV": 0.06, "other_saddles_that_slow_it": [{"over_r²SCAN's_highest_eV": {"r²SCAN": -0.1, "HSE06": -0.02, "DD-PBE0": -0.02, "HISS": 0.12}, "imaginary_wavenumber_cm⁻¹": 112, "zero-point_change_eV": 0.02, "prefactor_THz": {"100 °C": 0.62, "250 °C": 0.67, "400 °C": 0.69}}, {"over_r²SCAN's_highest_eV": {"r²SCAN": -0.18, "HSE06": -0.01, "DD-PBE0": -0.02, "HISS": 0.25}, "imaginary_wavenumber_cm⁻¹": 25, "zero-point_change_eV": -0.03, "prefactor_THz": {"100 °C": 11.0, "250 °C": 10.0, "400 °C": 10.0}}, {"over_r²SCAN's_highest_eV": {"r²SCAN": -0.31, "HSE06": -0.14, "DD-PBE0": -0.15, "HISS": 0.09}, "imaginary_wavenumber_cm⁻¹": 100, "zero-point_change_eV": -0.01, "prefactor_THz": {"100 °C": 0.52, "250 °C": 0.5, "400 °C": 0.5}}, {"over_r²SCAN's_highest_eV": {"r²SCAN": -0.34, "HSE06": -0.12, "DD-PBE0": -0.13, "HISS": 0.16}, "imaginary_wavenumber_cm⁻¹": 89, "zero-point_change_eV": -0.02, "prefactor_THz": {"100 °C": 2.6, "250 °C": 2.4, "400 °C": 2.3}}], "rates": {"100 °C": {"prefactor_THz": 0.093, "log10_of_the_rate_per_second": {"r²SCAN": -1.7, "HSE06": 0.7, "DD-PBE0": 0.5, "HISS": 1.3, "HSE06, relaxed": -0.2}, "range_in_decades": 3.1}, "250 °C": {"prefactor_THz": 0.13, "log10_of_the_rate_per_second": {"r²SCAN": 2.0, "HSE06": 3.7, "DD-PBE0": 3.6, "HISS": 4.3, "HSE06, relaxed": 3.1}, "range_in_decades": 2.3}, "400 °C": {"prefactor_THz": 0.14, "log10_of_the_rate_per_second": {"r²SCAN": 4.1, "HSE06": 5.4, "DD-PBE0": 5.3, "HISS": 5.9, "HSE06, relaxed": 4.9}, "range_in_decades": 1.8}}, "notes": ["Its rates count the other saddles given too, while the barrier and the prefactor beside them are those of r²SCAN's highest alone. A height over it is from single points at both saddles, as the search left them, with spin tested only at a narrow gap. Relaxed HSE06 takes HSE06's."]}]}, {"charge": "0", "start": {"vacant_O_site_in_the_perfect_film": {"its_metals_(and_how_many_O_each_has)": "Zn at 1.98 Å (4 O), In at 2.12 Å (6 O), In at 2.12 Å (5 O), In at 2.59 Å (6 O)", "Bader_charge_e": -1.29, "electron's_potential_energy_over_the_mean_at_O_eV": 0.22}, "trapped_electrons": {"of_the_highest_filled_level": "In with 4 O has 19% (and gains 0.71 e), Zn with 3 O has 9% (and gains 0.17 e), In with 5 O has 7% (and gains 0.28 e)", "closest_of_those_metals": "In–In at 2.86 Å, against 3.66 in the perfect film"}}, "search": "13 relaxations at neighbouring places, 8 NEBs and 14 saddles", "ionising": "It can give electrons to the conduction band. In r²SCAN the lowest such way found has its top 0.22 eV over the start. That is only an upper bound, and has no rate, since the band lies well over its true edge at this k-point.", "hops": "None with a converged saddle and its electrons trapped all the way was found within about 3.5 eV, which doesn't show that there is none."}], "note_on_the_runs": "A run of rough relaxations has up to four, with the time of all and the steps of the longest.", "run_times": ["rough r²SCAN relaxations of a search, in our DFT code, 7 runs (167 atoms): 59 to 735 s each on 4 vCPUs (AMD EPYC, Intel Xeon).", "rough r²SCAN bands, with their saddles and descents, in our DFT code, 85 runs (167 atoms): 72 to 2,661 s each on 8 vCPUs (AMD EPYC, AMD EPYC 9755, Intel Xeon).", "rough r²SCAN relaxations of a search, in our DFT code, 4 runs (167 atoms): 68 to 260 s each on 8 vCPUs (AMD EPYC).", "a rough r²SCAN saddle and its descents, in our DFT code, 4 runs (167 atoms): 413 to 511 s each on 4 vCPUs (AMD EPYC, AMD EPYC 9755).", "r²SCAN saddle search and single point, in our DFT code, 4 runs (167 atoms): 354 to 515 s each on 8 vCPUs (AMD EPYC 9755, Intel Xeon).", "single points in HSE06, DD-PBE0, HISS, with the search for lower states, in our DFT code, 5 runs (167 atoms): 41 to 45 s each on one H100.", "HSE06 saddle search and single point, in our DFT code, 3 runs (167 atoms): 29 to 41 s each on one H100.", "r²SCAN relaxation and single point, in our DFT code, 3 runs (167 atoms): 252 to 473 s each on 8 vCPUs (AMD EPYC, AMD EPYC 9755, Intel Xeon).", "HSE06 relaxation and single point, in our DFT code, 2 runs (167 atoms): 21 to 34 s each on one H100.", "the whole cell's rough r²SCAN force constants, by finite differences, in our DFT code, 9 runs (167 atoms): 175 to 233 s each on one H100.", "single points in HSE06, DD-PBE0, HISS, with the search for lower states, in our DFT code (167 atoms): 37 s on one H200.", "HSE06 relaxation and single point, in our DFT code (167 atoms): 20 s on one H200.", "rough r²SCAN bands, with their saddles and descents, in our DFT code, 8 runs (167 atoms): 445 to 3,103 s each on 4 vCPUs (AMD EPYC, Intel Xeon).", "single points in r²SCAN, HSE06, DD-PBE0, HISS, with the search for lower states, in our DFT code, 6 runs (167 atoms): 44 to 48 s each on one H100."]}